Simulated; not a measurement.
{"material": "I4₁md NbAs(001) on Aea2 Si₂CN₄(100)", "family": "metals on semiconductors and insulators", "design": {"substrate": "Si2CN4", "film": "NbAs", "fit": 1}, "method": "One abrupt interface between two stoichiometric slabs in vacuum, at 0 K, with the film strained to the substrate. The bulk runs that line the slabs up are on that build too, but HSE06's edges are from an earlier one, and keep the places that they have there against the middle of r²SCAN+rVV10's gap. Indices are on the axes of each space group's standard setting. Each crystal was relaxed beforehand in r²SCAN+rVV10 in VASP. The learned potential PET-MAD ranked its faces and endings, and with D3 chose the arrangement, and but for magnetic metals and some other magnets set the film's thinning and inner displacements and each slab's far face, which DFT holds as they are. On earlier builds of our DFT code (PAW, 480 eV, dipole correction), r²SCAN+rVV10 first relaxed up to 6 Å on each side of the interface, and the same atoms of each slab alone, for up to three pairs of endings. The reported pair is the one that then had the highest work of separation less the cost of its two cuts, which is the potential's less what the bare slabs gain in DFT. The (001) of NbAs is cut with its metal outermost. Wherever its bare slab's outer plane isn't yet wholly of As, the method starts that slab again with its outer bilayer slid and turned over, so that each Nb lies over an atom of As in the next bilayer, and each As over one of Nb. The film is then joined to the substrate again. PET-MAD, with D3, tries 48 placings of the two relaxed slabs as rigid bodies, and r²SCAN+rVV10 relaxes the best. That cell ends 0.32 J/m² above the first, so the first is reported. In the reported joined cell, NbAs's outer plane is still wholly of Nb. The other bare slab is the search's own, and may not be its lowest. Band edges are those of the unstrained bulk crystals in HSE06, plus any spin–orbit shift, lined up by the atoms' potentials in each slab's middle, and followed to the interface along any field there.", "check_against_measurements": {"summary": "The barriers were compared with published measurements on 249 pairs, whatever face was measured and with a pair's two barriers related by its measured gap, and were 0.45 eV off for electrons and 0.53 for holes (root mean square), with the largest misses on wide gaps. Their differences between two substrates under one metal beat predicting none, though for electrons only narrowly without the gaps of over 5 eV, but those between two metals on one substrate didn't: they were 0.44 eV off against 0.38, though 70% of those measured at 0.2 eV or more had the right sign. The works were compared with those of 62 pairs, mostly from liquid drops on ceramics or glass and then raised by 28% (the median by which the solid metals' calculated surface energies exceed their liquids' measured surface tensions), and were 0.76 J/m² too high on average, most of all on nitrides, SiC and diamond, and their differences were worse than predicting none (1.04 against 0.54 J/m²). The dipole is unchecked. Where two metals' barriers were calculated to differ by 0.65 eV or more, the measured difference was typically a third of that, so a ranking of metals is the calculation's, and may not hold in real contacts. The 25 electron barriers that were calculated at 0.6 eV or less, with 1.5 eV or more for holes, were 0.5 eV too low on average. About a fifth of the library was added after this comparison: most of its magnets, ordered alloys and semimetals, every crystal of over 24 atoms, and those with Pr, Nd or a noble gas. Eleven electron barriers with those metals, seven of them Cr's, were then 0.77 eV off, or 0.43 without Cr on BN, which was 2.2 eV too low. Three more were stopped unfinished.", "properties": {"electron barrier": {"bar": "missed, with an error in a change of substrate of 0.63 eV, against a bar of 0.40 and 1.31 for predicting no change", "least_change_taken_as_resolved": "0.65 eV"}, "hole barrier": {"bar": "missed, with an error in a change of substrate of 0.80 eV, against a bar of 0.40 and 1.71 for predicting no change", "least_change_taken_as_resolved": "0.8 eV"}}, "failed": {"a barrier's change between two metals on one substrate": "an error of 0.44 eV, against a bar of 0.40 and 0.38 for predicting no change", "work of separation": "an error in a change of 1.04 J/m², against a bar of 0.45 and 0.54 for predicting no change"}}, "known_limit": "Against measurements of liquid metals on crystals with a gap, this method's works of separation did worse than predicting no change. They are those of ideal, clean faces, and can be many times the measured ones, above all on diamond, SiC and nitrides. Our DFT code often warns that a k-mesh, which is shifted off Γ, lacks the crystal's symmetry. For 107 bulk crystals with that warning, the HSE06 gaps were within 0.1 eV of VASP's. Its effect on the slabs is untested.", "warnings": ["Nothing tests how far the two crystals would react in time, or whether this interface could be grown. Other faces, endings or oxygen contents can give very different values."], "caution": "Some of these results are doubtful; see the notes after them.", "substrate": {"formula": "Si2CN4", "space_group": "Aea2", "lattice_lengths_A": [5.447, 13.937, 4.835], "face": "(100)", "cells_in_the_ending": 1, "outer_planes_before_relaxing": "SiN, CN₂ at 0.7 Å, SiN at 1.3 Å, SiN at 2.8 Å", "on_the_relaxed_bare_face": "each element's outermost atom lies at a depth of 0.0 Å for N, 0.4 Å for C and 0.5 Å for Si", "hse06_gap_eV": 5.76, "r2scan_rvv10_gap_without_spin_orbit_coupling_eV": 4.9, "spin_orbit_coupling_included": false, "bare_ionisation_energy_eV": 7.68, "bare_electron_affinity_eV": 1.91}, "film": {"formula": "NbAs", "space_group": "I4_1md", "lattice_lengths_A": [3.454, 3.454, 11.718], "face": "(001)", "cells_in_the_ending": 1, "outer_planes_before_relaxing": "Nb, As at 1.0 Å, Nb at 2.9 Å", "on_the_relaxed_bare_face": "each element's outermost atom lies at a depth of 0.0 Å for As and 1.1 Å for Nb", "note": "The lattice lengths are the unstrained crystal's, and the bare levels the strained film's.", "bare_work_function_eV": 4.42}, "fit": "3 cells of NbAs(001) on 1 of Si₂CN₄(100), with [1-10] along [001], in 33.7 Å² and 73 atoms; the film is strained by −1.0% and −4.9% in the plane and +3.5% along its normal", "values": {"electron_barrier_eV": 2.99, "hole_barrier_eV": 2.77, "work_of_separation_J_per_m2": 1.08, "shortest_distance_across_A": 2.09, "interface_dipole_eV": -0.48}, "standard_errors": {}, "definitions": {"electron_barrier_eV": "The substrate's conduction edge less the Fermi level.", "hole_barrier_eV": "The Fermi level less the substrate's valence edge.", "work_of_separation_J_per_m2": "The energy to part the interface into two relaxed slabs, with the film still strained.", "shortest_distance_across_A": "The shortest distance between an atom of the substrate and one of the film.", "interface_dipole_eV": "How far joining raises the film's levels against the substrate's, from where a common vacuum level puts them."}, "search": ["the learned potential PET-MAD, with D3's dispersion, relaxed 32 placings, and has a work of separation of 3.19 J/m² for this one, against its own bare slabs", "Si₂CN₄ ends, before relaxing and in one cell of its face, in SiN, CN₂ at 0.7 Å, SiN at 1.3 Å, SiN at 2.8 Å", "NbAs ends, before relaxing and in one cell of its face, in Nb, As at 1.0 Å, Nb at 2.9 Å"], "other_endings": [], "bonding": "shortest distance across 2.09 Å (Nb–C, the film's atom first); contacts within 1.17 times their covalent radii and 0.7 Å of both atoms' shortest: Nb–C 3.0 per nm² at 2.09 Å, Nb–N 11.9 per nm² at 2.17–2.52 Å, Nb–Si 5.9 per nm² at 2.60–2.69 Å", "structure": {"cell_A": [[4.835, 0.0, 0.0], [2.418, 6.968, 0.0], [0.0, 0.0, 43.2]], "symbols": "N Si N C N Si N N Si N C N Si N N Si N C N Si N N Si N C N Si N N Si N C N Si N N Si N C N Si N N Si N C N Si N As Nb As Nb As Nb As Nb As Nb As Nb As Nb As Nb As Nb As Nb As Nb As Nb", "substrate_atoms": 49, "positions_from_the_learned_potential_A": [[4.1, 2.68, 6.97], [2.61, 2.33, 7.46], [1.89, 0.84, 7.39], [4.55, 6.6, 7.42], [4.68, 5.42, 7.46], [4.81, 3.79, 7.98], [1.66, 3.5, 8.26], [4.1, 3.74, 9.6], [2.42, 4.1, 9.72], [2.15, 5.76, 9.9], [7.04, 6.93, 10.2], [4.61, 1.13, 10.49], [4.84, 2.79, 10.83], [1.67, 3.19, 10.99], [4.1, 3.17, 12.34], [2.42, 2.82, 12.49], [2.14, 1.2, 12.88], [2.18, 0.0, 13.02], [4.56, 5.77, 13.16], [4.84, 4.15, 13.54], [1.68, 3.8, 13.7], [4.1, 3.8, 15.06], [2.42, 4.15, 15.22], [2.14, 5.77, 15.6], [4.59, 0.0, 15.74], [4.56, 1.2, 15.88], [4.84, 2.82, 16.27], [1.68, 3.17, 16.42], [4.1, 3.17, 17.79], [2.42, 2.82, 17.94], [2.14, 1.2, 18.32], [2.18, 0.0, 18.47], [4.56, 5.77, 18.61], [4.84, 4.15, 18.99], [1.68, 3.8, 19.15], [4.09, 3.77, 20.49], [2.43, 4.18, 20.65], [2.18, 5.82, 21.04], [4.61, 0.02, 21.31], [4.56, 1.19, 21.61], [4.83, 2.85, 21.75], [1.68, 3.21, 21.89], [4.08, 3.47, 23.19], [2.41, 3.14, 23.45], [2.21, 1.63, 24.27], [2.29, 0.33, 24.42], [4.2, 6.24, 23.84], [4.81, 4.65, 24.19], [1.67, 4.34, 24.49], [6.7, 6.8, 36.23], [4.28, 6.8, 35.22], [3.07, 0.99, 33.22], [5.49, 5.63, 32.19], [4.28, 6.81, 30.22], [6.7, 6.79, 29.19], [0.61, 0.91, 27.16], [3.02, 5.56, 25.99], [4.28, 4.47, 36.23], [1.86, 4.47, 35.22], [3.07, 5.63, 33.22], [3.07, 3.31, 32.19], [1.88, 4.47, 30.22], [4.3, 4.48, 29.18], [5.45, 5.66, 27.19], [5.54, 3.31, 26.31], [1.86, 2.15, 36.23], [4.28, 2.15, 35.22], [5.49, 3.31, 33.22], [0.65, 0.99, 32.19], [4.27, 2.14, 30.21], [1.85, 2.15, 29.15], [3.12, 3.37, 27.23], [3.03, 1.03, 26.25]], "relaxed_positions_A": [[4.1, 2.68, 6.97], [2.61, 2.33, 7.46], [1.89, 0.84, 7.39], [4.55, 6.6, 7.42], [4.68, 5.42, 7.46], [4.81, 3.79, 7.98], [1.66, 3.5, 8.26], [4.1, 3.74, 9.6], [2.42, 4.1, 9.72], [2.15, 5.76, 9.9], [7.04, 6.93, 10.2], [4.61, 1.13, 10.49], [4.84, 2.79, 10.83], [1.67, 3.19, 10.99], [4.1, 3.17, 12.34], [2.42, 2.82, 12.49], [2.14, 1.2, 12.88], [2.18, 0.0, 13.02], [4.56, 5.77, 13.16], [4.84, 4.15, 13.54], [1.68, 3.8, 13.7], [4.1, 3.8, 15.06], [2.42, 4.15, 15.22], [2.14, 5.77, 15.6], [4.59, 0.0, 15.74], [4.56, 1.2, 15.88], [4.84, 2.82, 16.27], [1.68, 3.17, 16.42], [4.1, 3.17, 17.79], [2.42, 2.82, 17.94], [2.14, 1.2, 18.32], [2.18, 0.0, 18.47], [4.56, 5.77, 18.61], [4.84, 4.15, 18.99], [1.68, 3.8, 19.15], [4.09, 3.78, 20.49], [2.42, 4.18, 20.66], [2.17, 5.83, 21.0], [4.6, 0.03, 21.3], [4.54, 1.2, 21.6], [4.83, 2.86, 21.75], [1.67, 3.22, 21.9], [4.07, 3.44, 23.19], [2.4, 3.12, 23.47], [2.25, 1.6, 24.28], [2.28, 0.29, 24.44], [4.18, 6.21, 23.84], [4.8, 4.64, 24.21], [1.66, 4.31, 24.53], [6.71, 6.82, 36.3], [4.29, 6.82, 35.29], [3.09, 1.01, 33.29], [5.5, 5.65, 32.26], [4.29, 6.82, 30.26], [6.71, 6.81, 29.21], [0.63, 0.93, 27.19], [3.04, 5.6, 26.0], [4.29, 4.5, 36.3], [1.88, 4.49, 35.29], [3.09, 5.65, 33.29], [3.09, 3.33, 32.26], [1.89, 4.49, 30.26], [4.31, 4.5, 29.2], [5.48, 5.69, 27.22], [5.55, 3.32, 26.32], [1.88, 2.17, 36.3], [4.29, 2.17, 35.29], [5.5, 3.33, 33.29], [0.67, 1.01, 32.26], [4.29, 2.17, 30.25], [1.87, 2.17, 29.2], [3.11, 3.39, 27.25], [3.04, 1.06, 26.23]], "largest_force_eV_per_A": 0.051}, "notes_on_the_results": {"warnings": ["Alone, the slab of NbAs has rearranged, moving an atom of Nb by 2.1 Å. Its bare levels are that slab's, and the work is measured against it.", "The new slab is one more start, and not a search of the face's reconstructions, and the second joined cell is one more placing. A lower joined cell would have a higher work, and could have another line-up and dipole. The comparison with measurements had each search's own bare slabs and joined cell, so it doesn't test a work that is found this way."]}, "run_times": ["structure search with the learned potential PET-MAD and D3 (73 atoms): 202 s on 16 vCPUs (AMD EPYC).", "r²SCAN+rVV10 potentials and edges of a bulk crystal in our DFT code (14 atoms): 5 s on 16 vCPUs (AMD EPYC).", "HSE06 band edges of a bulk crystal in our DFT code (14 atoms): 16 s on 16 vCPUs (AMD EPYC).", "r²SCAN+rVV10 relaxation of a slab in our DFT code, 3 runs (24 to 73 atoms): 34 to 109 s each on 16 vCPUs (AMD EPYC, Intel Xeon).", "r²SCAN+rVV10 single point of a slab in our DFT code, 3 runs (24 to 73 atoms): 22 to 111 s each on 16 vCPUs (AMD EPYC).", "r²SCAN+rVV10 single point of a slab in our DFT code, 2 runs (73 atoms): 86 to 184 s each on 16 vCPUs (AMD EPYC, Intel Xeon).", "r²SCAN+rVV10 single point of a slab in our DFT code, 3 runs (24 to 49 atoms): 58 to 93 s each on 8 vCPUs (AMD EPYC, Intel Xeon).", "potentials and band edges of a bulk crystal in our DFT code, in r²SCAN+rVV10 (14 atoms): 4 s on 16 vCPUs (AMD EPYC).", "r²SCAN+rVV10 relaxation of a slab in our DFT code, 2 runs (24 to 73 atoms): 52 to 195 s each on 8 vCPUs (AMD EPYC).", "search of a film's placings with the learned potential PET-MAD and D3 (73 atoms): 42 s on 16 vCPUs (Intel Xeon).", "HSE06 band edges of Si₂CN₄, at listed points and over the zone, in our DFT code (14 atoms): 15 s on 16 vCPUs (Intel Xeon)."]}